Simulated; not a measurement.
{"film": "amorphous In–Zn oxide (In:Zn = 2:1)", "defect": "one added O", "series": "Added O atoms in amorphous In–Zn oxide (In:Zn = 2:1), from site to site", "method": "Plane-wave PAW DFT in our DFT code, at the one k-point (¼, ¼, ¼) and at the film's own fixed lattice. r²SCAN found the structures, with the middle of a smooth cutoff at 330 eV in the searches and then at 540 eV. HSE06, DD-PBE0 and HISS are single points at those structures, at 510 eV. DD-PBE0 has 1/ε∞ = 0.246 of exact exchange, by the film's calculated ε∞, and HISS is a double range-separated hybrid. An even number of electrons was relaxed without spin, and then tested for a lower magnetic state in r²SCAN, but in the hybrids only at a peroxide's saddles with a narrow gap. \"HSE06, relaxed\" is no single point, but has each structure converged again in HSE06. At each charge DFT relaxed starting structures about the site. Where a first round of those gave a form of the wanted sort, with an even number of electrons, a learned potential proposed more. The lowest form of that sort was taken, which needn't be the lowest in the cell. Where hops were searched, it then settled, step by step, into any lower minimum that it reaches with its charge kept, either over less than 0.2 eV or, if that minimum is no hop away, by a way no higher than its lowest hop. The film wasn't annealed about it. At −2 the added O is an oxide ion like the rest, and is taken to be the one that is left over when all O are matched to the perfect film's sites by the least movement. At 0 two O are bonded, as a peroxide. The first starts lay within about 3.5 Å of the chosen O, and were followed wherever they relaxed to. The charge −1, which has one hole within 4.2 Å of the added O, was searched from their forms. A single hole counts as trapped if two atoms have at least 0.45 of its spin in r²SCAN, by Hirshfeld's moments. r²SCAN tends to spread a hole, and to distort the film too little about it. It may find none where a hybrid would, and the hybrids' single points may bind one too weakly. That, or a missed form, would make the correlation energy U too low. So a hole was also relaxed in HSE06 directly, with the metals pushed back from one O near the defect, and the spin set there. It began from r²SCAN's lowest minimum, or from the form with no hole, and r²SCAN's starts may include its result. In \"HSE06, relaxed\", levels and comparisons between sites take the lower of the two forms, unless that hole went over 4.2 Å away. Where it's over 0.1 eV the lower, those comparisons leave out the other methods' values that involve this charge, as a film's means always do. They leave out those values in every method where HSE06's hole didn't stay at the defect, and r²SCAN's lies over 0.2 eV above one that spread or went elsewhere. A hop moves the defect by over 1.5 Å, or changes which anions are bonded to each other. It keeps its charge all the way, and in r²SCAN has a barrier back of at least 0.15 eV. Ways on which the charge leaves for a band weren't aimed at, and don't count. An oxide ion often moves by pushing on the next, so any O within 3 Å of it may make that move. But where the spare's own place moves no more than 1.5 Å, it's called a rearrangement, and isn't ranked among the ion's hops. A peroxide's paths were searched without spin, so a lower one on which its two holes part would be missed. A hop's barrier is r²SCAN's highest saddle over the start, with no zero-point energy or correction for images. Where it has several, those within 0.1 eV of that one were tested too, and some lower ones, as where its prefactor is large. So was every saddle at which a peroxide's bond is over 1.6 Å long, or shared with a third O, as the hybrids raise those. Its rate adds the waiting time over any of them that lengthens the wait by a quarter or more in some method. An untested one may still be the slowest. A rate is along that one way, and counts no time in any minimum but the start. A hop's end may fall further. A single hop may be undone, so these aren't the activation energies of diffusion. Climbing-image nudged elastic bands (NEBs) ran towards the likeliest neighbouring minima. A saddle was sought at each hump, and any that converged was relaxed down both sides, until saddles, or NEBs with no hump, joined the two ends, or a few rounds had run. The lowest hops found are given, with each sort of end in turn. Rates are from harmonic transition-state theory with quantum modes and no thermal expansion, times Skodje and Truhlar's tunnelling factor for a parabolic barrier. A prefactor is one saddle's rate divided by exp(−barrier/kT), so it includes the zero-point energy, which the barrier leaves out. Every method's rate has r²SCAN's prefactor, in which any other mode within 15 cm⁻¹ of zero counts as 15. The modes are the whole cell's, at the lower cutoff. Structures and charges are r²SCAN's. A way that was still unjoined after a few rounds of NEBs was dropped, unless those put it under every joined hop, in which case more were run. In, Ga and Zn count as bonded to O, F or N within 2.65, 2.35 and 2.5 Å, and to Cl within 0.35 more. Two anions are bonded within 2.1 Å, or 2.3 with Cl. A metal's count of O leaves out an added O₂. Its bond to O is broken or made if it passes that length by 0.15 Å on both sides.", "film's_making": "The film is modelled by 8 cubic, periodic and stoichiometric cells of 168 atoms, with no surface and no hydrogen of their own. A learned potential cooled each from a melt, at 30 K/ps from 1,900 to 700 K, at no pressure. Most compositions were cooled more slowly, but those like this one then tend to crystallise. r²SCAN relaxed the cells to zero pressure, though a cube keeps a shear stress of about 1 GPa, and aged them: it put a vacancy (neutral, and +2) or a proton at each O, or a hydride beside each metal atom, relaxed, undid that and relaxed again, and kept any form that was over 0.04 eV lower with no O–O or metal–metal bond. A wider search can still find lower ones. A sputtered or ALD film isn't made so, and its structure may differ.", "known_errors": "At 14 sites of seven such defects in two compositions, r²SCAN's search was repeated with about twice the starts and paths. Two, of F and Cl in an O's place, found lower starts and hadn't ended. Of the others' 14 lowest barriers, eight stayed within 0.05 eV, and six fell, by 3 to 23%, so a lower hop is often missed. Converged again in cells four times as large, in r²SCAN at the lower cutoff, 13 barriers moved by 0.06 eV (root mean square; 4% of their mean), and one of them by about 20%. Another, which moves 26 atoms, didn't converge there. At the same structures, 94 r²SCAN barriers, none of them O₂'s, differed in VASP by 0.05 eV (root mean square; 4% of their mean), and the oxide ion's by 9%. Against the RPA at the same structures, 131 barriers of F, Cl, N₂ and the oxide ion differed by 8% in r²SCAN, 4% in HSE06, 5% in DD-PBE0 and 14% in HISS (root mean squares, over their mean of 1.3 eV). But 31 of a peroxide were on average 5% under the RPA's in r²SCAN, and 28% over it in HSE06, 33% in DD-PBE0 and 55% in HISS. These defects' prefactors weren't tested, and nor was the harmonic approximation.", "lab_check": "We know of no measured barrier or rate that is surely this defect's, so these values are unchecked.", "cell": {"atoms": "In48 Zn24 O96", "side_Å": 13.08, "film's_density_g/cm³": 6.48}, "site": "cell 8, site 105, an O that was chosen at random, apart from its cell's others", "charges": [{"charge": "−2", "start": {"it_is": "an oxide ion", "its_anions": [{"atom": "O", "its_metals_(and_how_many_O_each_has)": "In at 2.11 Å (5 O), In at 2.14 Å (6 O), In at 2.17 Å (6 O), In at 2.27 Å (6 O)", "Bader_charge_e": -1.29}]}, "other_charges'_lowest_forms,_with_electrons_at_the_conduction_edge": {"0": {"away_Å": 1.5, "over_this_start,_with_that_move_but_no_barrier_eV": {"r²SCAN": 1.05, "HSE06": 1.19, "DD-PBE0": 1.78, "HISS": 1.98, "HSE06, relaxed": 1.24}}, "−1": {"away_Å": 0.2, "over_this_start,_with_that_move_but_no_barrier_eV": {"r²SCAN": 0.77, "HSE06": 1.06, "DD-PBE0": 1.35, "HISS": 1.5, "HSE06, relaxed": 1.1}}}, "search": "22 relaxations at neighbouring places, 28 NEBs and 21 saddles, some of which may be the same", "hops": [{"hop": "the spare oxide ion moves on", "the_spare's_place_moves,_whichever_O_takes_it,_by_Å": 5.02, "saddles_on_the_way": 1, "film's_change": {"furthest_move": "O by 2.51 Å", "move_over_0.5_Å": "6 O, 1 Zn and 1 In", "bonds_broken": "6 In–O and 4 Zn–O", "bonds_made": "4 In–O and 5 Zn–O"}, "saddle": {"its_unstable_mode_moves_most": "O", "moving_O's_metals": "In at 2.00 Å (4 O), In at 2.21 Å (6 O), In at 2.23 Å (6 O)", "atoms_within_3.5_Å_of_the_moving_O_xyz": "O 0.00 0.00 0.00; In -1.49 1.27 0.39; In -0.12 -1.03 -1.95; In 2.13 -0.40 0.51; O 1.51 -1.81 -0.83; Zn -1.56 -2.15 0.29; O -2.14 -1.14 -1.30; O -0.87 2.63 -1.10; O 2.12 1.10 1.94; O 2.67 1.26 -0.96; In 1.10 2.23 -2.02; O -0.80 2.63 1.79; O 1.75 -2.13 1.96; O 0.77 0.52 -3.26; O -0.81 -2.60 2.04", "imaginary_wavenumber_cm⁻¹": 91}, "end": {"it_is": "an oxide ion", "its_anions": [{"atom": "O", "its_metals_(and_how_many_O_each_has)": "Zn at 1.98 Å (6 O), Zn at 2.06 Å (5 O), In at 2.09 Å (7 O), Zn at 2.21 Å (5 O)", "Bader_charge_e": -1.29}]}, "end_over_the_start_eV": {"r²SCAN": 0.86, "HSE06": 0.81, "DD-PBE0": 0.82, "HISS": 0.9, "HSE06, relaxed": 0.8}, "barrier_eV": {"r²SCAN": 1.46, "HSE06": 1.35, "DD-PBE0": 1.36, "HISS": 1.36, "HSE06, relaxed": 1.35}, "barrier's_range_across_methods": {"eV": 0.12, "percent_of_their_mean": 8}, "zero-point_change_eV": -0.01, "rates": {"100 °C": {"prefactor_THz": 27.0, "log10_of_the_rate_per_second": {"r²SCAN": -6.3, "HSE06": -4.8, "DD-PBE0": -4.9, "HISS": -5.0, "HSE06, relaxed": -4.8}, "range_in_decades": 1.6}, "250 °C": {"prefactor_THz": 30.0, "log10_of_the_rate_per_second": {"r²SCAN": -0.6, "HSE06": 0.5, "DD-PBE0": 0.4, "HISS": 0.4, "HSE06, relaxed": 0.5}, "range_in_decades": 1.1}, "400 °C": {"prefactor_THz": 32.0, "log10_of_the_rate_per_second": {"r²SCAN": 2.5, "HSE06": 3.4, "DD-PBE0": 3.3, "HISS": 3.3, "HSE06, relaxed": 3.4}, "range_in_decades": 0.9}}, "notes": ["At the end, in r²SCAN, the highest filled level lies over the conduction edge or within 0.3 eV of it, so in a larger cell the band may take its electrons."]}, {"hop": "the spare oxide ion moves on", "the_spare's_place_moves,_whichever_O_takes_it,_by_Å": 7.89, "saddles_on_the_way": 3, "film's_change": {"furthest_move": "O by 2.64 Å", "move_over_0.5_Å": "10 O, 1 Zn and 2 In", "bonds_broken": "7 In–O and 3 Zn–O", "bonds_made": "7 In–O and 5 Zn–O"}, "saddle": {"its_unstable_mode_moves_most": "O", "moving_O's_metals": "In at 1.96 Å (5 O), In at 2.15 Å (6 O), Zn at 2.15 Å (5 O), In at 2.56 Å (6 O)", "atoms_within_3.5_Å_of_the_moving_O_xyz": "O 0.00 0.00 0.00; In 0.15 1.64 -1.07; In -1.81 -1.15 -0.13; Zn 0.90 -0.77 1.80; O -0.15 -2.26 0.88; In 0.96 -2.21 -0.87; O 2.46 -1.38 0.67; O -0.96 -2.01 -1.87; O 2.19 1.21 -1.60; O 0.00 0.51 2.96; Zn -0.86 1.99 2.07; O -0.83 2.96 0.34; O -3.14 -0.10 1.03; O -1.53 2.17 -2.22", "imaginary_wavenumber_cm⁻¹": 50}, "end": {"it_is": "an oxide ion", "its_anions": [{"atom": "O", "its_metals_(and_how_many_O_each_has)": "In at 2.04 Å (5 O), Zn at 2.04 Å (5 O), Zn at 2.06 Å (5 O), Zn at 2.12 Å (6 O)", "Bader_charge_e": -1.3}]}, "end_over_the_start_eV": {"r²SCAN": 0.87, "HSE06": 0.88, "DD-PBE0": 0.89, "HISS": 1.01, "HSE06, relaxed": 0.87}, "barrier_eV": {"r²SCAN": 1.61, "HSE06": 1.56, "DD-PBE0": 1.57, "HISS": 1.58, "HSE06, relaxed": 1.56}, "barrier's_range_across_methods": {"eV": 0.05, "percent_of_their_mean": 3}, "zero-point_change_eV": 0.02, "rates": {"100 °C": {"prefactor_THz": 2.2, "log10_of_the_rate_per_second": {"HSE06": -8.7, "DD-PBE0": -8.8, "HISS": -9.0, "HSE06, relaxed": -8.7}, "range_in_decades": 0.3}, "250 °C": {"prefactor_THz": 2.6, "log10_of_the_rate_per_second": {"HSE06": -2.6, "DD-PBE0": -2.7, "HISS": -2.8, "HSE06, relaxed": -2.6}, "range_in_decades": 0.2}, "400 °C": {"prefactor_THz": 2.8, "log10_of_the_rate_per_second": {"HSE06": 0.8, "DD-PBE0": 0.7, "HISS": 0.6, "HSE06, relaxed": 0.8}, "range_in_decades": 0.2}}, "notes": ["At the saddle, in r²SCAN, the highest filled level lies over the conduction edge or within 0.3 eV of it, so in a larger cell the band may take its electrons.", "At the end, in r²SCAN, the highest filled level lies over the conduction edge or within 0.3 eV of it, so in a larger cell the band may take its electrons.", "Much of the cell rearranges on the way, so its barrier and prefactor may depend strongly on the cell's size."]}], "barriers_of_the_other_hops_that_were_found,_in_r²SCAN_at_the_lower_cutoff_eV": [1.69, 1.7], "notes": ["In r²SCAN, HSE06, DD-PBE0 and relaxed HSE06, another charge's lowest form lies under the top of every hop that was found, so it may sooner change its charge. Doing so in place may take more."]}, {"charge": "0", "start": {"it_is": "a peroxide ion", "bonds": ["O–O at 1.521 Å"], "its_anions": [{"atom": "O", "its_metals_(and_how_many_O_each_has)": "In at 2.16 Å (6 O), In at 2.36 Å (6 O), In at 2.43 Å (7 O), In at 2.57 Å (6 O)", "Bader_charge_e": -0.79}, {"atom": "O", "its_metals_(and_how_many_O_each_has)": "In at 2.20 Å (6 O), In at 2.31 Å (7 O)", "Bader_charge_e": -0.69}]}, "other_charges'_lowest_forms,_with_electrons_at_the_conduction_edge": {"−1": {"away_Å": 1.3, "over_this_start,_with_that_move_but_no_barrier_eV": {"r²SCAN": -0.27, "HSE06": -0.13, "DD-PBE0": -0.43, "HISS": -0.48, "HSE06, relaxed": -0.14}}, "−2": {"away_Å": 1.5, "over_this_start,_with_that_move_but_no_barrier_eV": {"r²SCAN": -1.05, "HSE06": -1.19, "DD-PBE0": -1.78, "HISS": -1.98, "HSE06, relaxed": -1.24}}}, "search": "45 relaxations at neighbouring places, 35 NEBs and 42 saddles, some of which may be the same", "hops": [{"hop": "the O–O bond passes to another pair of O", "saddles_on_the_way": 2, "film's_change": {"furthest_move": "O by 1.73 Å", "move_over_0.5_Å": "3 O and 3 In", "bonds_broken": "5 In–O", "bonds_made": "1 In–O"}, "saddle": {"its_unstable_mode_moves_most": "O", "bonds": ["O–O at 2.009 Å", "O–O at 2.035 Å"], "its_anions": [{"atom": "O", "its_metals_(and_how_many_O_each_has)": "In at 2.10 Å (5 O), Zn at 2.13 Å (5 O), In at 2.21 Å (6 O)", "Bader_charge_e": -1.0, "spin": 0.24}, {"atom": "O", "its_metals_(and_how_many_O_each_has)": "In at 2.12 Å (6 O), In at 2.27 Å (6 O), In at 2.60 Å (6 O)", "Bader_charge_e": -0.79}, {"atom": "O", "its_metals_(and_how_many_O_each_has)": "In at 2.17 Å (6 O), In at 2.18 Å (6 O), In at 2.24 Å (6 O)", "Bader_charge_e": -0.99, "spin": 0.28}], "moving_O's_metals": "In at 2.12 Å (6 O), In at 2.27 Å (6 O), In at 2.60 Å (6 O)", "atoms_within_3.5_Å_of_the_moving_O_xyz": "O 0.00 0.00 0.00; O -1.56 1.26 -0.07; O 1.99 -0.41 -0.01; In 1.16 0.86 -1.55; In -1.80 -0.45 1.31; In -0.30 -2.21 -1.35; Zn -0.25 2.39 1.18; O 1.27 2.49 -0.14; O 0.60 -0.84 -2.72; In 1.57 -1.97 1.55; O -2.13 -2.12 -0.36; O -0.69 -2.10 2.13; O -1.22 1.04 2.68; In 2.57 1.17 1.37; O 1.01 -3.12 -0.02; O 1.72 -0.38 2.80", "imaginary_wavenumber_cm⁻¹": 286}, "end": {"it_is": "a peroxide ion", "bonds": ["O–O at 1.502 Å"], "its_anions": [{"atom": "O", "its_metals_(and_how_many_O_each_has)": "In at 2.14 Å (6 O), In at 2.25 Å (6 O)", "Bader_charge_e": -0.74}, {"atom": "O", "its_metals_(and_how_many_O_each_has)": "In at 2.09 Å (5 O), Zn at 2.12 Å (5 O), In at 2.61 Å (6 O)", "Bader_charge_e": -0.69}]}, "end_over_the_start_eV": {"r²SCAN": 0.05, "HSE06": 0.05, "DD-PBE0": 0.05, "HISS": 0.06, "HSE06, relaxed": 0.03}, "barrier_eV": {"r²SCAN": 0.93, "HSE06": 1.36, "DD-PBE0": 1.36, "HISS": 1.64, "HSE06, relaxed": 1.33}, "barrier's_range_across_methods": {"eV": 0.71, "percent_of_their_mean": 54}, "zero-point_change_eV": -0.06, "rates": {"100 °C": {"prefactor_THz": 17.0, "log10_of_the_rate_per_second": {"r²SCAN": 0.7, "HSE06": -5.1, "DD-PBE0": -5.1, "HISS": -8.9, "HSE06, relaxed": -4.7}, "range_in_decades": 9.6}, "250 °C": {"prefactor_THz": 13.0, "log10_of_the_rate_per_second": {"r²SCAN": 4.1, "HSE06": 0.0, "DD-PBE0": 0.1, "HISS": -2.7, "HSE06, relaxed": 0.3}, "range_in_decades": 6.8}, "400 °C": {"prefactor_THz": 12.0, "log10_of_the_rate_per_second": {"r²SCAN": 6.1, "HSE06": 2.9, "DD-PBE0": 2.9, "HISS": 0.8, "HSE06, relaxed": 3.1}, "range_in_decades": 5.3}}, "notes": ["At the saddle, in r²SCAN, HSE06, DD-PBE0, HISS and relaxed HSE06, it's at least partly spin-polarised, though the structure was found without spin."]}], "barriers_of_the_other_hops_that_were_found,_in_r²SCAN_at_the_lower_cutoff_eV": [0.98, 1.12, 1.16, 1.27, 1.34, 1.45, 1.47, 1.88, 1.97], "notes": ["While its hops were searched, it settled 0.08 eV under the first search's lowest form, in r²SCAN, and they start from there.", "r²SCAN's search also met a minimum 0.16 eV under the start, with the defect 3.7 Å away and 6 of the atoms moved by over 0.5 Å.", "In r²SCAN, HSE06, DD-PBE0, HISS and relaxed HSE06, another charge's lowest form lies under the top of every hop that was found, so it may sooner change its charge in a film that has free electrons. Doing so in place may take more."]}], "note_on_the_runs": "A run of rough relaxations has up to four, with the time of all and the steps of the longest.", "run_times": ["rough r²SCAN relaxations of a search, in our DFT code, 30 runs (169 atoms): 254 to 1,909 s each on 4 vCPUs (AMD EPYC, AMD EPYC 9755, Intel Xeon).", "rough r²SCAN bands, with their saddles and descents, in our DFT code, 63 runs (169 atoms): 209 to 7,707 s each on 4 vCPUs (AMD EPYC, AMD EPYC 9755, Intel Xeon).", "r²SCAN saddle search and single point, in our DFT code, 3 runs (169 atoms): 297 to 1,380 s each on 8 vCPUs (AMD EPYC 9755, Intel Xeon Platinum 8488C).", "single points in HSE06, DD-PBE0, HISS, with the search for lower states, in our DFT code, 6 runs (169 atoms): 37 to 111 s each on one H100.", "HSE06 saddle search and single point, in our DFT code, 3 runs (169 atoms): 33 to 85 s each on one H100.", "r²SCAN relaxation and single point, in our DFT code, 3 runs (169 atoms): 261 to 459 s each on 8 vCPUs (AMD EPYC 9755).", "HSE06 relaxation and single point, in our DFT code, 3 runs (169 atoms): 21 to 30 s each on one H100.", "the whole cell's rough r²SCAN force constants, by finite differences, in our DFT code, 5 runs (169 atoms): 178 to 230 s each on one H100."]}